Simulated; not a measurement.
{"property": "nucleation of a metal on a surface: a small cluster", "metal": "Mg", "atoms": 3, "substrate": "Mo(110), with half a layer of O in threefold hollows (2×1)", "series": ["Mg clusters on Mo(110), with half a layer of O in threefold hollows (2×1), by the number of atoms", "Clusters of 3 atoms on Mo(110), with half a layer of O in threefold hollows (2×1), by the metal", "Clusters of 3 Mg atoms, by the substrate"], "slab": "The slab was cut from the bulk crystal, with 4 atomic layers. The lowest 2 are held at the bulk's places. Its cell has 72 atoms. The pattern of O is borrowed from W(110).", "method": "Plane-wave PAW DFT, with a dipole correction, a 3×3 k-mesh and 0.15 eV of Gaussian smearing, from which the energies are extrapolated to none. r²SCAN+rVV10 (cutoff 570 eV) chose the structures. RPBE (510 eV) and PBEsol (510 eV) relaxed those again wherever they give a value, with no wider search. All are on r²SCAN+rVV10's lattice. In the DFT code each final energy had a search for lower electronic states with collinear spins, which doesn't try every magnetic order. There is no spin–orbit, zero-point or thermal term, and no vibrations were calculated. The free atom is in each method's lowest state, which needn't be the real atom's.", "search": "The learned potentials PET-MAD-S v1.6.0 and PET-OMat-S v1.0.0 (with D3) and a third one relaxed 530 random, grown and altered starts, and any that split or came within 4.3 Å of its periodic image was dropped. r²SCAN+rVV10 at 450 eV on a 2×2 k-mesh shifted off Γ began to relax 8 of their low structures, and went on with 2, of which 2 had the full settings. A potential also chose some of the relaxations' steps, but every structure here ends on DFT's own forces (at most 0.06 eV/Å, or 0.08 in the other relaxed methods).", "definitions": "On the learned potentials most of this metal's clusters break bonds of this surface, so flat and heaped ones aren't compared. The energies are of the lowest structure that was met by relaxing clusters onto the surface, and include any reaction, so the binding against free atoms is only a lower bound. A positive binding is a gain.", "known_errors": "This method missed our own marks against measurements. In r²SCAN+rVV10, dimers' binding on metals had a median error of 47% (0.09 eV; always guessing the measured median gives 34%), too strong in 6 of 14, with the right sign in 10 of 11 changes over 0.1 eV. Lone atoms' binding, nearly all on metals, had a median error of 26% (0.53 eV; always guessing the measured median gives 15%), too strong in 21 of 26, with the right sign in 48 of 62 changes over 0.1 eV. Whether the flat cluster of six is the lower gave the observed wetting in 50 of 59 pairs, and wrongly said 'wets' in 9 and 'does not wet' in 0, while guessing that metals alone are wetted gets 50. No nitride, silica or passivated face was among these. A search of twice the effort from another seed, on 5 random pairs of this sort, ended over 0.1 eV lower for 3 of 10 structures and as much higher for 1 (by at most 0.6 eV, or 4% of that one's binding against free atoms).", "doubts": ["Some of these results are doubtful; see the notes after them."], "energies_eV": {"binding per atom, against lone adatoms": {"r²SCAN+rVV10": 0.33, "RPBE": 0.29, "PBEsol": 0.21}, "energy per atom over the bulk metal": {"r²SCAN+rVV10": -0.72, "RPBE": -0.36, "PBEsol": -0.45}, "binding per atom, against free atoms": {"r²SCAN+rVV10": 2.54, "RPBE": 1.69, "PBEsol": 2.17}}, "agreement_on_the_sign": {"binding per atom, against lone adatoms": "all 3 methods agree"}, "structures_in_r²SCAN+rVV10": {"surface_cell_ang": [[10.89, 0.0], [-3.63, 10.27]], "lowest": {"shape": "planar", "distances_between_neighbours_ang": [2.8, 2.81, 2.88], "each_atom's_nearest_in_the_slab_ang": ["O 1.93, O 2.00, O 2.01, O 2.06", "O 1.92, O 1.95, O 2.06, O 2.08", "O 1.94, O 2.00, O 2.03"], "heights_over_the_clean_slab's_highest_atom_but_H_ang": [1.4, 1.44, 1.44], "slab_bonds_parted": {"Mo–O": 10}, "largest_move_of_a_slab_atom_but_H_ang": 2.92, "bader_charge_e": 5.12, "atoms'_Hirshfeld_moments_muB": [0.0, 0.0, 0.0], "moment_of_the_cell_muB": 0.0, "work_function_eV": 3.52, "binding_within_the_cluster_lifted_off_and_frozen_eV": 0.35, "binding_of_that_frozen_cluster_to_the_slab_eV": 7.27, "distance_to_its_periodic_image_ang": 8.1, "atoms_from_its_middle_ang": ["Mg -0.24 -1.63 -0.03", "Mg -1.27 0.98 0.01", "Mg 1.51 0.65 0.01"], "nearest_slab_atoms_ang": ["O 0.00 -0.03 1.03", "O -2.50 1.83 -1.23", "O -0.59 -3.18 -1.25", "O 0.27 1.71 -1.14", "O -1.57 -0.67 -1.21", "O 1.27 -0.94 -1.24", "Mo 2.70 -0.04 -2.62", "Mo 0.97 -2.57 -2.62", "Mo -0.01 0.07 -2.62", "Mo -0.95 2.62 -2.56", "Mo -2.88 0.21 -2.57", "Mo -1.97 -2.35 -2.56", "Mo 1.76 2.50 -2.57"]}}, "lone_adatom": {"binding_against_the_free_atom_eV": {"r²SCAN+rVV10": 2.2, "RPBE": 1.41, "PBEsol": 1.96}, "in_r²SCAN+rVV10": {"each_atom's_nearest_in_the_slab_ang": ["O 1.95, O 1.97"], "heights_over_the_clean_slab's_highest_atom_but_H_ang": [1.15], "largest_move_of_a_slab_atom_but_H_ang": 0.2, "bader_charge_e": 1.46, "atoms'_Hirshfeld_moments_muB": [0.0], "moment_of_the_cell_muB": 0.0, "work_function_eV": 4.0}}, "free_atom's_unpaired_electrons": {"r²SCAN+rVV10": 0.0, "RPBE": 0.0, "PBEsol": 0.0}, "bulk_metal_cohesive_energy_eV": {"r²SCAN+rVV10": 1.82, "RPBE": 1.33, "PBEsol": 1.72}, "clean_slab_in_r²SCAN+rVV10": {"work_function_eV": 5.16}, "other_runs": "Those of the lone adatom, the clean slab and the other references are in this pair's record of two atoms, and each smaller cluster's in its own.", "notes_on_the_results": {"doubts": ["On the learned potentials, bonds of the slab parted under 53% of the clusters of four that were let down on it. Such structures are many, so a lower one may well have been missed, for the lone adatom too."]}, "run_times": ["relaxations with a learned potential, and not DFT, 2 runs (75 atoms): 7 to 14 s each on one shared H100.", "search for a cluster's structures on the learned potential PET-MAD-S v1.6.0 (75 atoms): 358 s on 8 vCPUs (Intel Xeon).", "search for a cluster's structures on the learned potential PET-OMat-S v1.0.0 (75 atoms): 801 s on 8 vCPUs (Intel Xeon).", "r²SCAN+rVV10 points of a first look at a cluster, in the DFT code, 5 runs (75 atoms): 10 to 13 s each on one H100.", "r²SCAN+rVV10 points of a first look at a cluster (first steps chosen on PET-OMat-S v1.0.0, corrected to them), in the DFT code (75 atoms): 18 s on one H100.", "r²SCAN+rVV10 points of a first look at a cluster (first steps chosen on PET-MAD-S v1.6.0, corrected to them), in the DFT code, 2 runs (75 atoms): 18 s each on one H100.", "r²SCAN+rVV10 points that relax a cluster (first steps chosen on PET-MAD-S v1.6.0, corrected to them), in the DFT code, 2 runs (75 atoms): 16 to 17 s each on one H100.", "r²SCAN+rVV10 points that relax a cluster, with the search for lower states (first steps chosen on PET-MAD-S v1.6.0, corrected to them), in the DFT code, 2 runs (75 atoms): 55 to 59 s each on one H100.", "RPBE points that relax a cluster, with the search for lower states (first steps chosen on PET-MAD-S v1.6.0, corrected to them), in the DFT code (75 atoms): 41 s on one H100.", "PBEsol points that relax a cluster, with the search for lower states (first steps chosen on PET-MAD-S v1.6.0, corrected to them), in the DFT code (75 atoms): 35 s on one H100.", "r²SCAN+rVV10 single points of a cluster lifted off its slab, with the search for lower states, in the DFT code (3 atoms): 14 s on one H100."]}